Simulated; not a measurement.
{"property": "how strain changes a point defect's energies", "host": "zinc-blende InP", "formula": "InP", "defect": "Mg on a site of In paired with O on a site of P", "symbol": "Mg_In–O_P", "method": "Plane-wave PAW DFT, in a supercell of 256 sites with one k-point away from Γ, Gaussian smearing of 0.01 eV and no symmetry, at 0 K and without vibrations, dispersion or spin–orbit coupling. Each charge starts from its own lowest site, structure and spin, which a search of many sites, rebonded shapes and random moves had found in r²SCAN and HSE06, without strain and with an older build. Other low shapes or spins were tried again here, and any that came lower was taken. HSE06 relaxed the atoms to 0.005 eV/Å without strain, and to 0.01 at each strain of the series. DD-r²SCAN and r²SCAN each moved the atoms again, without strain. Each method has its own lattice and elastic constants, and its cutoff's middle is 510 eV in HSE06, 570 eV in DD-r²SCAN and 570 eV in r²SCAN. DD-r²SCAN is a dielectric-dependent global hybrid on r²SCAN, whose 10.3% of exact exchange is the inverse of r²SCAN's optical permittivity. Each relaxed cell was searched for lower electronic states. A strained one starts from the unstrained structure and magnetic order, so another form may come lower under strain. Dipoles come from the stress less the perfect supercell's, averaged over the defect's own symmetry.", "known_error": "Against measurements, and as a share of their mean size, HSE06 missed the volumes of 12 dopants in Si, Ge, GaAs and diamond by 20% on average, the pressure shifts of 16 levels in Si, Ge, GaAs and InP by 19%, and the traceless dipoles of 6 defects in Si and diamond by 26%, with every clear sign right. Most of those levels' shifts are largely the band's own. No other host was checked, and so no oxide or nitride.", "definitions": "Strain and stress are positive in tension. The conventional cell's a lies along x and its b in the plane of x and y, and tensors are listed as xx, yy, zz, yz, xz and xy. The elastic dipole is minus the formation energy's slope in the strain, with the atoms' chemical potentials fixed. The relaxation volume is that energy's slope in the pressure, where 1 Å³ is 6.24 meV/GPa. It's the crystal's change of volume at a fixed number of sites. An atom's listed neighbours are only its nearest, and may leave out bonds that are over about a tenth longer. Under biaxial strain the crystal is a film on the named plane with a free face, and under uniaxial stress a bar along the named direction with free sides, both by linear elasticity. Slopes are for the printed orientation under each equivalent plane or direction. The series takes at each sign the one that lowers the energy most, as if the defect could turn.", "notes": [], "host_crystal": {"space_group": "F-43m", "a_b_c_Å": {"HSE06": [5.902, 5.902, 5.902], "DD-r²SCAN": [5.892, 5.892, 5.892], "r²SCAN": [5.907, 5.907, 5.907]}, "volume_per_atom_Å3": {"HSE06": 25.7, "DD-r²SCAN": 25.57, "r²SCAN": 25.76}, "bulk_modulus_GPa": {"HSE06": 69, "DD-r²SCAN": 71, "r²SCAN": 68}, "elastic_constants_in_HSE06_GPa": {"C11": 100, "C12": 54, "C44": 47}, "band_gap_eV": {"HSE06": 1.36, "DD-r²SCAN": 1.53, "r²SCAN": 1.03}, "gap_under_pressure_meV_per_GPa": {"HSE06": 88.6, "DD-r²SCAN": 87.6, "r²SCAN": 85.4}}, "states": [{"charge": 0, "net_spin_μB": 0, "structure_in_HSE06": {"point_group_within_0.04_Å": "3m", "in_words": "One Mg has 1 O at 2.12 Å and 3 P at 2.59 Å, and lies 0.48 Å from a site of In, which in the perfect crystal has 4 neighbours at a mean 2.56 Å. One O has 1 Mg at 2.12 Å and 3 In at 2.35 Å, and lies on a site of P, which in the perfect crystal has 4 neighbours at a mean 2.56 Å.", "nearest_atoms_Å": ["Mg 0.61 -0.61 -0.61", "O -0.61 0.61 0.61", "In -1.95 1.95 -0.77", "In 0.77 1.95 1.95", "In -1.95 -0.77 1.95", "P -0.54 -2.25 -2.25", "P 2.25 0.54 -2.25", "P 2.25 -2.25 0.54"]}, "Bader_charges_and_volumes_in_HSE06": "Mg +1.64 e and 7.1 Å³; O -1.40 e and 19.3 Å³; the perfect host's In +0.99 e and 21.4 Å³; the perfect host's P -0.99 e and 30.0 Å³", "elastic_dipole_eV": {"HSE06": [-11.5, -11.5, -11.5, 0.1, -0.1, -0.1], "DD-r²SCAN": [-11.8, -11.8, -11.8, 0.1, -0.1, -0.1], "r²SCAN": [-11.4, -11.4, -11.4, 0.1, -0.1, -0.1]}, "relaxation_volume_Å3": {"HSE06": -26.5, "DD-r²SCAN": -26.5, "r²SCAN": -26.7}, "slopes_of_the_formation_energy": {"meV_per_%_of_biaxial_strain": {"(0 0 1), (0 1 0), (1 0 0)": {"HSE06": 107, "DD-r²SCAN": 107, "r²SCAN": 103}}, "meV_per_%_of_strain_under_uniaxial_stress": {"[1 1 0], [0 1 -1], [1 0 1]": {"HSE06": 54, "DD-r²SCAN": 54, "r²SCAN": 52}, "[1 -1 0], [1 0 -1], [0 1 1]": {"HSE06": 52, "DD-r²SCAN": 52, "r²SCAN": 51}}}}], "agreement_of_the_methods": "Each of the defect's volumes and slopes has 3 methods. Of the 4 that aren't close to zero, they agree on every sign, and their range is a median 3% of the largest size.", "series_in_HSE06": {"hydrostatic_pressure": {"volume_change_%": [-1.5, 0.0, 1.5], "pressure_GPa": [1.08, 0.0, -1.0], "band_gap_eV": [1.456, 1.364, 1.272], "charge_0": {"change_in_formation_energy_meV": [-177, 0, 167], "mean_distance_from_Mg_to_its_1_nearest_O_Å": [2.107, 2.12, 2.132], "mean_distance_from_O_to_its_1_nearest_Mg_Å": [2.107, 2.12, 2.132]}}, "biaxial_strain_on_(0 0 1)_unless_another_is_named": {"strain_%": [-2.0, -1.0, 0.0, 1.0, 2.0], "stress_GPa": [-2.05, -0.99, 0.0, 0.94, 1.82], "volume_change_per_unit_strain": 0.93, "band_gap_eV": [1.398, 1.384, 1.364, 1.24, 1.119], "charge_0": {"change_in_formation_energy_meV": [-237, -112, 0, 101, 191], "mean_distance_from_Mg_to_its_1_nearest_O_Å": [2.103, 2.111, 2.12, 2.127, 2.136], "mean_distance_from_O_to_its_1_nearest_Mg_Å": [2.103, 2.111, 2.12, 2.127, 2.136]}}, "uniaxial_stress_along_[1 1 0]_unless_another_is_named": {"strain_%": [-1.0, 0.0, 1.0], "stress_GPa": [-0.97, 0.0, 0.94], "volume_change_per_unit_strain": 0.46, "band_gap_eV": [1.339, 1.364, 1.302], "charge_0": {"direction": ["[1 1 0]", null, "[1 -1 0]"], "change_in_formation_energy_meV": [-56, 0, 50], "mean_distance_from_Mg_to_its_1_nearest_O_Å": [2.12, 2.12, 2.128], "mean_distance_from_O_to_its_1_nearest_Mg_Å": [2.12, 2.12, 2.128]}}}, "run_times": ["r²SCAN relaxation and search for lower states of the perfect supercell, in the DFT code (256 atoms): 238 s on 32 vCPUs (AMD EPYC).", "r²SCAN relaxation, in the DFT code, 2 runs (256 atoms): 312 to 966 s each on 16 vCPUs (AMD EPYC 9755).", "HSE06 relaxation and search for lower states of the perfect supercell, in the DFT code (256 atoms): 87 s on one H200.", "HSE06 relaxation and search for lower states, in the DFT code (256 atoms): 113 s on one H100.", "HSE06 relaxations and searches for lower states under strain of the perfect supercell, in the DFT code, 3 runs (256 atoms): 165 to 314 s each on one H200.", "HSE06 relaxations and searches for lower states under strain of the perfect supercell, in the DFT code (256 atoms): 186 s on one H100.", "HSE06 relaxations and searches for lower states under strain, in the DFT code (256 atoms): 873 s on one H100.", "DD-r²SCAN relaxation and search for lower states of the perfect supercell, in the DFT code (256 atoms): 119 s on one H200.", "DD-r²SCAN relaxation and search for lower states, in the DFT code (256 atoms): 143 s on one H100.", "r²SCAN relaxation and search for lower states, in the DFT code (256 atoms): 473 s on 32 vCPUs (AMD EPYC 9755)."]}